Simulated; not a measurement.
{"material": "F-43m ZnTe(110) on P-1 Mg₂V₂O₇(001)", "family": "junctions of semiconductors and insulators", "design": {"substrate": "Mg2V2O7", "film": "ZnTe", "fit": 1}, "method": "One abrupt interface between two stoichiometric slabs in vacuum, at 0 K, with the film strained to the substrate. Indices are on the axes of each space group's standard setting. Each crystal was relaxed beforehand in r²SCAN+rVV10 in VASP. The learned potential PET-MAD ranked its faces and endings, and with D3 chose the arrangement, and but for magnetic metals and some other magnets set the film's thinning and inner displacements and each slab's far face, which DFT holds as they are. r²SCAN+rVV10 in our DFT code (PAW, 480 eV, dipole correction) relaxed up to 6 Å on each side of the interface, and the same atoms of each slab alone, for up to three pairs of endings. The values are those of the pair with the highest work of separation less the cost of its two cuts, which is the potential's less what the bare slabs gain in DFT. Band edges are those of the unstrained bulk crystals in HSE06, plus any spin–orbit shift from r²SCAN in VASP, lined up by the atoms' potentials in each slab's middle, and followed to the interface along any field there.", "check_against_measurements": {"summary": "The valence offsets were compared with published measurements on 103 pairs, whatever face was measured, and the conduction offsets on 40, many of them derived from measured gaps. They were 0.91 and 0.93 eV off (root mean square). Half of the valence offsets were within 0.38 eV, but 19 missed by over 1 eV, and the worst by 3.9 eV. Sorted afterwards, those with a face that is said to be made neutral by a partly filled plane, or with a warning of a field, did no better than predicting no change, and those with a gap of over 6 eV were about 1.2 eV off. The work and the dipole are unchecked. About a fifth of the library was added after this comparison: most of its magnets, ordered alloys and semimetals, every crystal of over 24 atoms, and those with Pr, Nd or a noble gas.", "properties": {"valence offset": {"bar": "missed, with a mean error in a change of 0.92 eV, against a bar of 0.35 and 1.76 for predicting no change", "least_change_taken_as_resolved": "0.95 eV"}, "conduction offset": {"bar": "missed, with a mean error in a change of 0.70 eV, against a bar of 0.35 and 1.42 for predicting no change", "least_change_taken_as_resolved": "0.95 eV"}}}, "known_limit": "Our DFT code often warns that a k-mesh, which is shifted off Γ, lacks the crystal's symmetry. For 107 bulk crystals with that warning, the HSE06 gaps were within 0.1 eV of VASP's. Its effect on the slabs is untested.", "warnings": ["Nothing tests how far the two crystals would react in time, or whether this interface could be grown. Other faces, endings or oxygen contents can give very different values."], "caution": "Some of these results are doubtful; see the notes after them.", "substrate": {"formula": "Mg2V2O7", "space_group": "P-1", "lattice_lengths_A": [4.923, 5.367, 10.513], "face": "(001)", "cells_in_the_ending": 1, "outer_planes_before_relaxing": "O₂, Mg at 0.4 Å, V at 0.9 Å, O₂ at 1.8 Å", "on_the_relaxed_bare_face": "each element's outermost atom lies at a depth of 0.0 Å for O, 0.6 Å for Mg and 1.0 Å for V", "hse06_gap_eV": 4.22, "r2scan_rvv10_gap_without_spin_orbit_coupling_eV": 3.02, "spin_orbit_coupling_included": false, "bare_ionisation_energy_eV": 8.21, "bare_electron_affinity_eV": 3.99}, "film": {"formula": "ZnTe", "space_group": "F-43m", "lattice_lengths_A": [6.085, 6.085, 6.085], "face": "(110)", "cells_in_the_ending": 1, "outer_planes_before_relaxing": "ZnTe, ZnTe at 2.2 Å", "on_the_relaxed_bare_face": "each element's outermost atom lies at a depth of 0.0 Å for Te and 0.7 Å for Zn", "note": "The lattice lengths are the unstrained crystal's, and the bare levels the strained film's.", "hse06_gap_eV": 2.03, "r2scan_rvv10_gap_without_spin_orbit_coupling_eV": 1.83, "spin_orbit_coupling_included": true, "bare_ionisation_energy_eV": 5.36, "bare_electron_affinity_eV": 3.33}, "fit": "4 cells of ZnTe(110) on 4 of Mg₂V₂O₇(001), with [1-11] along [210], in 104.5 Å² and 248 atoms; the film is strained by +2.5% and −2.7% in the plane and +0.6% along its normal", "values": {"valence_offset_eV": 3.51, "conduction_offset_eV": 1.32, "work_of_separation_J_per_m2": 0.29, "shortest_distance_across_A": 2.01, "interface_dipole_eV": 0.66, "alignment": "staggered (type II), with the lower conduction edge in Mg₂V₂O₇ and the higher valence edge in ZnTe"}, "standard_errors": {}, "definitions": {"valence_offset_eV": "The film's valence edge less the substrate's.", "conduction_offset_eV": "The film's conduction edge less the substrate's.", "work_of_separation_J_per_m2": "The energy to part the interface into two relaxed slabs, with the film still strained.", "shortest_distance_across_A": "The shortest distance between an atom of the substrate and one of the film.", "interface_dipole_eV": "How far joining raises the film's levels against the substrate's, from where a common vacuum level puts them."}, "search": ["the learned potential PET-MAD, with D3's dispersion, relaxed 32 placings, and has a work of separation of 0.34 J/m² for this one", "Mg₂V₂O₇ ends, before relaxing and in one cell of its face, in O₂, Mg at 0.4 Å, V at 0.9 Å, O₂ at 1.8 Å", "ZnTe ends, before relaxing and in one cell of its face, in ZnTe, ZnTe at 2.2 Å"], "other_endings": [], "bonding": "shortest distance across 2.01 Å (Zn–O, the film's atom first); contacts within 1.17 times their covalent radii and 0.7 Å of both atoms' shortest: Zn–O 2.9 per nm² at 2.01–2.11 Å, Te–Mg 1.9 per nm² at 2.77–3.13 Å, Te–V 1.0 per nm² at 3.24 Å", "structure": {"cell_A": [[9.062, 5.309, 0.0], [-1.569, 10.618, 0.0], [0.0, 0.0, 53.76]], "symbols": "O O Mg V O O O V Mg O O O O Mg V O O O V Mg O O O O Mg V O O O V Mg O O O O Mg V O O O V Mg O O O O Mg V O O O V Mg O O O O Mg V O O O V Mg O O O O Mg V O O O V Mg O O O O Mg V O O O V Mg O O O O Mg V O O O V Mg O O O O Mg V O O O V Mg O O O O Mg V O O O V Mg O O O O Mg V O O O V Mg O O O O Mg V O O O V Mg O O O O Mg V O O O V Mg O O O O Mg V O O O V Mg O O O O Mg V O O O V Mg O O Zn Te Zn Te Zn Te Zn Te Zn Te Zn Te Zn Te Zn Te Zn Te Zn Te Zn Te Zn Te Zn Te Zn Te Zn Te Zn Te Zn Te Zn Te Zn Te Zn Te Zn Te Zn Te Zn Te Zn Te Zn Te Zn Te Zn Te Zn Te Zn Te Zn Te Zn Te Zn Te Zn Te Zn Te Zn Te Zn Te", "substrate_atoms": 176, "positions_from_the_learned_potential_A": [[2.64, 3.11, 7.42], [0.97, 0.85, 7.69], [4.03, 4.48, 8.0], [1.55, 2.27, 8.38], [0.28, 3.26, 8.96], [2.88, 5.15, 9.37], [2.24, 2.03, 10.05], [1.63, 11.29, 10.7], [0.74, 3.04, 11.19], [3.02, 11.9, 11.48], [1.48, 4.9, 11.63], [4.18, 3.85, 12.46], [1.91, 2.14, 12.71], [-0.73, 11.0, 12.92], [3.27, 2.86, 13.49], [2.75, 12.18, 14.18], [2.77, 3.76, 14.76], [0.38, 5.25, 14.93], [0.09, 1.02, 15.73], [1.56, 4.24, 16.24], [0.87, 2.35, 16.41], [2.01, 11.19, 16.66], [0.24, 5.25, 17.5], [2.94, 3.48, 17.76], [2.25, 1.58, 17.92], [3.73, 4.8, 18.43], [1.86, 11.19, 19.24], [1.05, 2.06, 19.41], [-0.5, 4.26, 19.99], [0.55, 2.97, 20.68], [2.19, 10.75, 21.24], [1.88, 3.71, 21.48], [3.01, 12.58, 21.73], [0.76, 11.58, 22.35], [4.2, 4.55, 22.76], [3.08, 2.81, 22.84], [0.67, 5.06, 23.62], [1.85, 3.8, 24.24], [0.89, 1.12, 24.49], [3.89, 2.71, 25.55], [2.5, 3.56, 25.92], [2.98, 11.66, 26.31], [2.88, 4.97, 26.89], [1.49, 2.56, 26.77], [1.85, 8.42, 7.42], [0.19, 6.16, 7.69], [3.25, 9.79, 8.0], [0.77, 7.58, 8.38], [-0.5, 8.57, 8.96], [2.09, 10.46, 9.37], [1.45, 7.34, 10.05], [2.42, 5.98, 10.7], [-0.05, 8.35, 11.19], [3.81, 6.59, 11.48], [0.69, 10.21, 11.63], [3.4, 9.16, 12.46], [1.13, 7.45, 12.71], [0.06, 5.69, 12.92], [2.48, 8.16, 13.49], [3.53, 6.87, 14.18], [1.98, 9.07, 14.76], [-0.4, 10.56, 14.93], [-0.7, 6.33, 15.73], [0.78, 9.55, 16.24], [0.09, 7.65, 16.41], [2.79, 5.88, 16.66], [-0.55, 10.56, 17.5], [2.16, 8.79, 17.76], [1.47, 6.89, 17.92], [2.94, 10.11, 18.43], [2.65, 5.88, 19.24], [0.26, 7.37, 19.41], [-1.29, 9.57, 19.99], [-0.23, 8.27, 20.68], [2.97, 5.44, 21.24], [1.13, 8.94, 21.47], [3.75, 7.29, 21.71], [1.54, 6.2, 22.7], [3.34, 9.86, 22.79], [2.25, 8.09, 23.02], [-0.22, 10.62, 23.37], [0.69, 9.27, 24.11], [0.17, 5.73, 25.02], [2.55, 7.85, 25.21], [1.23, 8.83, 25.77], [3.74, 6.76, 26.31], [1.65, 10.29, 26.49], [0.01, 8.06, 26.59], [6.77, 8.42, 7.42], [5.11, 6.16, 7.69], [8.17, 9.79, 8.0], [5.69, 7.58, 8.38], [4.42, 8.57, 8.96], [7.02, 10.46, 9.37], [6.38, 7.34, 10.05], [7.34, 5.98, 10.7], [4.88, 8.35, 11.19], [8.73, 6.59, 11.48], [5.61, 10.21, 11.63], [8.32, 9.16, 12.46], [6.05, 7.45, 12.71], [4.98, 5.69, 12.92], [7.4, 8.16, 13.49], [8.46, 6.87, 14.18], [6.91, 9.07, 14.76], [4.52, 10.56, 14.93], [4.23, 6.33, 15.73], [5.7, 9.55, 16.24], [5.01, 7.65, 16.41], [7.72, 5.88, 16.66], [4.38, 10.56, 17.5], [7.08, 8.79, 17.76], [6.39, 6.89, 17.92], [7.87, 10.11, 18.43], [7.57, 5.88, 19.24], [5.19, 7.37, 19.41], [3.64, 9.57, 19.99], [4.69, 8.27, 20.68], [7.9, 5.44, 21.24], [6.05, 8.98, 21.47], [8.64, 7.29, 21.68], [6.51, 6.18, 22.77], [8.33, 9.79, 22.81], [7.16, 8.09, 22.91], [4.74, 10.44, 23.57], [5.72, 9.02, 24.2], [4.93, 6.0, 24.97], [7.54, 7.82, 25.72], [6.24, 8.85, 25.93], [-0.01, 1.41, 26.16], [6.76, 10.31, 26.48], [5.01, 8.23, 27.03], [5.99, 13.73, 7.42], [4.33, 11.47, 7.69], [7.38, 15.1, 8.0], [4.9, 12.89, 8.38], [5.2, 3.26, 8.96], [7.8, 5.15, 9.37], [5.59, 12.65, 10.05], [6.56, 11.29, 10.7], [4.09, 13.66, 11.19], [7.95, 11.9, 11.48], [6.4, 4.9, 11.63], [7.54, 14.47, 12.46], [5.27, 12.76, 12.71], [4.2, 11.0, 12.92], [6.62, 13.47, 13.49], [7.67, 12.18, 14.18], [6.12, 14.38, 14.76], [5.31, 5.25, 14.93], [3.44, 11.64, 15.73], [6.49, 4.24, 16.24], [4.23, 12.96, 16.41], [6.93, 11.19, 16.66], [5.16, 5.25, 17.5], [6.3, 14.09, 17.76], [5.61, 12.2, 17.92], [7.08, 15.42, 18.43], [6.79, 11.19, 19.24], [4.4, 12.68, 19.41], [4.42, 4.26, 19.99], [3.9, 13.58, 20.68], [7.11, 10.75, 21.24], [5.26, 14.3, 21.45], [7.9, 12.55, 21.66], [5.66, 11.47, 22.6], [7.48, 15.21, 22.65], [6.45, 13.37, 22.77], [5.51, 5.15, 23.68], [4.86, 14.36, 24.37], [4.29, 11.25, 24.94], [7.19, 13.11, 24.59], [6.18, 14.07, 25.56], [7.83, 11.91, 26.11], [6.87, 15.49, 26.0], [6.13, 13.07, 26.95], [5.76, 13.41, 45.62], [0.02, 3.96, 46.34], [7.92, 9.87, 44.06], [7.52, 12.5, 43.95], [2.43, 5.23, 41.8], [0.16, 3.88, 41.84], [7.9, 9.87, 39.66], [7.51, 12.5, 39.66], [6.18, 13.19, 37.49], [0.17, 3.87, 37.49], [7.9, 9.87, 35.33], [7.51, 12.5, 35.33], [6.2, 13.2, 33.14], [0.18, 3.88, 33.2], [7.87, 9.97, 31.09], [7.48, 12.59, 30.93], [5.95, 13.4, 28.89], [-0.04, 4.01, 28.89], [3.89, 9.43, 45.62], [7.21, 5.29, 46.34], [6.04, 5.89, 44.06], [5.65, 8.52, 43.95], [0.55, 1.25, 41.8], [7.35, 5.21, 41.84], [6.03, 5.89, 39.66], [5.64, 8.52, 39.66], [4.31, 9.21, 37.49], [7.36, 5.2, 37.49], [6.03, 5.89, 35.33], [5.64, 8.52, 35.33], [4.28, 9.21, 33.17], [7.36, 5.2, 33.2], [6.0, 5.9, 31.05], [5.68, 8.52, 31.07], [4.43, 9.03, 28.81], [7.17, 5.39, 28.8], [2.02, 5.45, 45.62], [3.77, 11.92, 46.34], [2.6, 12.52, 44.06], [3.77, 4.54, 43.95], [6.17, 13.19, 41.8], [3.91, 11.84, 41.84], [2.59, 12.52, 39.66], [3.77, 4.53, 39.66], [2.44, 5.22, 37.49], [3.92, 11.83, 37.49], [2.59, 12.52, 35.33], [3.77, 4.53, 35.33], [2.47, 5.19, 33.11], [3.93, 11.84, 33.19], [2.61, 12.48, 30.99], [3.77, 4.47, 30.93], [2.27, 5.2, 28.84], [3.96, 11.67, 28.9], [0.14, 1.46, 45.62], [1.89, 7.94, 46.34], [0.73, 8.54, 44.06], [0.33, 11.17, 43.95], [4.3, 9.21, 41.8], [2.03, 7.86, 41.84], [0.71, 8.54, 39.66], [0.33, 11.17, 39.66], [0.56, 1.24, 37.49], [2.05, 7.85, 37.49], [0.71, 8.54, 35.33], [0.33, 11.17, 35.33], [0.55, 1.25, 33.18], [2.04, 7.83, 33.18], [0.74, 8.48, 30.97], [0.35, 11.13, 31.05], [0.11, 1.53, 29.52], [2.16, 7.8, 28.89]], "relaxed_positions_A": [[2.64, 3.11, 7.42], [0.97, 0.85, 7.69], [4.03, 4.48, 8.0], [1.55, 2.27, 8.38], [0.28, 3.26, 8.96], [2.88, 5.15, 9.37], [2.24, 2.03, 10.05], [1.63, 11.29, 10.7], [0.74, 3.04, 11.19], [3.02, 11.9, 11.48], [1.48, 4.9, 11.63], [4.18, 3.85, 12.46], [1.91, 2.14, 12.71], [-0.73, 11.0, 12.92], [3.27, 2.86, 13.49], [2.75, 12.18, 14.18], [2.77, 3.76, 14.76], [0.38, 5.25, 14.93], [0.09, 1.02, 15.73], [1.56, 4.24, 16.24], [0.87, 2.35, 16.41], [2.01, 11.19, 16.66], [0.24, 5.25, 17.5], [2.94, 3.48, 17.76], [2.25, 1.58, 17.92], [3.73, 4.8, 18.43], [1.86, 11.19, 19.24], [1.05, 2.06, 19.41], [-0.5, 4.26, 19.99], [0.55, 2.97, 20.68], [2.19, 10.75, 21.24], [1.89, 3.7, 21.46], [3.01, 12.58, 21.72], [0.78, 11.58, 22.36], [4.19, 4.55, 22.73], [3.08, 2.81, 22.89], [0.64, 5.1, 23.6], [1.78, 3.82, 24.22], [0.9, 1.1, 24.48], [3.87, 2.7, 25.36], [2.5, 3.56, 25.86], [2.95, 11.71, 26.27], [2.91, 4.94, 26.84], [1.55, 2.53, 26.75], [1.85, 8.42, 7.42], [0.19, 6.16, 7.69], [3.25, 9.79, 8.0], [0.77, 7.58, 8.38], [-0.5, 8.57, 8.96], [2.09, 10.46, 9.37], [1.45, 7.34, 10.05], [2.42, 5.98, 10.7], [-0.05, 8.35, 11.19], [3.81, 6.59, 11.48], [0.69, 10.21, 11.63], [3.4, 9.16, 12.46], [1.13, 7.45, 12.71], [0.06, 5.69, 12.92], [2.48, 8.16, 13.49], [3.53, 6.87, 14.18], [1.98, 9.07, 14.76], [-0.4, 10.56, 14.93], [-0.7, 6.33, 15.73], [0.78, 9.55, 16.24], [0.09, 7.65, 16.41], [2.79, 5.88, 16.66], [-0.55, 10.56, 17.5], [2.16, 8.79, 17.76], [1.47, 6.89, 17.92], [2.94, 10.11, 18.43], [2.65, 5.88, 19.24], [0.26, 7.37, 19.41], [-1.29, 9.57, 19.99], [-0.23, 8.27, 20.68], [2.97, 5.44, 21.24], [1.13, 8.94, 21.46], [3.75, 7.29, 21.7], [1.53, 6.22, 22.67], [3.35, 9.86, 22.74], [2.24, 8.11, 23.07], [-0.2, 10.61, 23.39], [0.74, 9.29, 24.13], [0.15, 5.79, 25.0], [2.56, 7.83, 25.16], [1.26, 8.82, 25.84], [3.74, 6.75, 26.3], [1.63, 10.32, 26.48], [-0.04, 8.12, 26.59], [6.77, 8.42, 7.42], [5.11, 6.16, 7.69], [8.17, 9.79, 8.0], [5.69, 7.58, 8.38], [4.42, 8.57, 8.96], [7.02, 10.46, 9.37], [6.38, 7.34, 10.05], [7.34, 5.98, 10.7], [4.88, 8.35, 11.19], [8.73, 6.59, 11.48], [5.61, 10.21, 11.63], [8.32, 9.16, 12.46], [6.05, 7.45, 12.71], [4.98, 5.69, 12.92], [7.4, 8.16, 13.49], [8.46, 6.87, 14.18], [6.91, 9.07, 14.76], [4.52, 10.56, 14.93], [4.23, 6.33, 15.73], [5.7, 9.55, 16.24], [5.01, 7.65, 16.41], [7.72, 5.88, 16.66], [4.38, 10.56, 17.5], [7.08, 8.79, 17.76], [6.39, 6.89, 17.92], [7.87, 10.11, 18.43], [7.57, 5.88, 19.24], [5.19, 7.37, 19.41], [3.64, 9.57, 19.99], [4.69, 8.27, 20.68], [7.9, 5.44, 21.24], [6.05, 8.96, 21.45], [8.64, 7.29, 21.67], [6.51, 6.18, 22.73], [8.32, 9.8, 22.78], [7.17, 8.09, 22.95], [4.73, 10.45, 23.54], [5.68, 9.03, 24.16], [4.94, 6.0, 24.94], [7.57, 7.84, 25.56], [6.25, 8.84, 25.88], [-0.02, 1.43, 26.17], [6.75, 10.31, 26.42], [5.06, 8.22, 26.99], [5.99, 13.73, 7.42], [4.33, 11.47, 7.69], [7.38, 15.1, 8.0], [4.9, 12.89, 8.38], [5.2, 3.26, 8.96], [7.8, 5.15, 9.37], [5.59, 12.65, 10.05], [6.56, 11.29, 10.7], [4.09, 13.66, 11.19], [7.95, 11.9, 11.48], [6.4, 4.9, 11.63], [7.54, 14.47, 12.46], [5.27, 12.76, 12.71], [4.2, 11.0, 12.92], [6.62, 13.47, 13.49], [7.67, 12.18, 14.18], [6.12, 14.38, 14.76], [5.31, 5.25, 14.93], [3.44, 11.64, 15.73], [6.49, 4.24, 16.24], [4.23, 12.96, 16.41], [6.93, 11.19, 16.66], [5.16, 5.25, 17.5], [6.3, 14.09, 17.76], [5.61, 12.2, 17.92], [7.08, 15.42, 18.43], [6.79, 11.19, 19.24], [4.4, 12.68, 19.41], [4.42, 4.26, 19.99], [3.9, 13.58, 20.68], [7.11, 10.75, 21.24], [5.26, 14.3, 21.43], [7.89, 12.55, 21.65], [5.66, 11.49, 22.57], [7.5, 15.19, 22.63], [6.45, 13.38, 22.78], [5.51, 5.14, 23.66], [4.89, 14.37, 24.31], [4.27, 11.25, 24.91], [7.2, 13.11, 24.58], [6.19, 14.08, 25.55], [7.81, 11.93, 26.12], [6.88, 15.51, 25.98], [6.12, 13.09, 26.93], [5.76, 13.42, 45.59], [0.02, 3.96, 46.3], [7.91, 9.87, 44.03], [7.52, 12.51, 43.92], [2.42, 5.24, 41.76], [0.16, 3.88, 41.81], [7.9, 9.88, 39.63], [7.51, 12.5, 39.63], [6.18, 13.19, 37.46], [0.17, 3.88, 37.46], [7.9, 9.88, 35.3], [7.51, 12.5, 35.3], [6.2, 13.2, 33.12], [0.19, 3.89, 33.16], [7.89, 9.97, 31.06], [7.48, 12.59, 30.89], [5.92, 13.43, 28.89], [-0.06, 4.02, 28.82], [3.89, 9.43, 45.59], [7.2, 5.29, 46.3], [6.04, 5.89, 44.03], [5.64, 8.53, 43.92], [0.55, 1.26, 41.76], [7.34, 5.21, 41.81], [6.03, 5.89, 39.63], [5.64, 8.52, 39.63], [4.3, 9.21, 37.46], [7.36, 5.2, 37.46], [6.03, 5.89, 35.3], [5.64, 8.52, 35.3], [4.28, 9.22, 33.15], [7.36, 5.2, 33.16], [6.01, 5.9, 31.03], [5.68, 8.53, 31.04], [4.44, 9.04, 28.8], [7.14, 5.42, 28.74], [2.01, 5.45, 45.59], [3.76, 11.93, 46.3], [2.6, 12.53, 44.03], [3.77, 4.54, 43.92], [6.17, 13.2, 41.76], [3.9, 11.85, 41.81], [2.58, 12.53, 39.63], [3.76, 4.54, 39.63], [2.43, 5.23, 37.46], [3.92, 11.84, 37.46], [2.58, 12.53, 35.3], [3.76, 4.54, 35.3], [2.47, 5.2, 33.09], [3.93, 11.84, 33.15], [2.59, 12.48, 30.97], [3.78, 4.48, 30.9], [2.26, 5.17, 28.83], [3.94, 11.69, 28.86], [0.14, 1.47, 45.59], [1.89, 7.95, 46.3], [0.73, 8.55, 44.03], [0.33, 11.18, 43.92], [4.3, 9.22, 41.76], [2.03, 7.87, 41.81], [0.71, 8.55, 39.63], [0.32, 11.18, 39.63], [0.56, 1.25, 37.46], [2.04, 7.86, 37.46], [0.71, 8.55, 35.3], [0.32, 11.18, 35.3], [0.55, 1.25, 33.16], [2.04, 7.83, 33.12], [0.74, 8.49, 30.92], [0.33, 11.14, 31.0], [0.11, 1.54, 29.48], [2.16, 7.8, 28.78]], "largest_force_eV_per_A": 0.039}, "notes_on_the_results": {"warnings": ["The joined cell has rearranged, moving an atom of O in Mg₂V₂O₇ by 2.0 Å, and another search could end elsewhere."]}, "run_times": ["structure search with the learned potential PET-MAD and D3 (248 atoms): 653 s on 16 vCPUs (AMD EPYC).", "r²SCAN+rVV10 potentials and edges of a bulk crystal in our DFT code, 2 runs (2 to 22 atoms): 4 to 8 s each on 16 vCPUs (AMD EPYC).", "HSE06 band edges of a bulk crystal in our DFT code, 2 runs (2 to 22 atoms): 21 to 26 s each on 16 vCPUs (Intel Xeon).", "r²SCAN+rVV10 relaxation of a slab in our DFT code, 3 runs (72 to 248 atoms): 35 to 909 s each on 16 vCPUs (AMD EPYC).", "r²SCAN+rVV10 single point of a slab in our DFT code, 3 runs (72 to 248 atoms): 42 to 419 s each on 16 vCPUs (AMD EPYC)."]}